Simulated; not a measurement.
{"material": "Fm-3m NaI(100) on I-42m Cu₂ZnGeS₄(001)", "family": "junctions of semiconductors and insulators", "design": {"substrate": "Cu2ZnGeS4", "film": "NaI", "fit": 1}, "method": "One abrupt interface between two stoichiometric slabs in vacuum, at 0 K, with the film strained to the substrate. Each crystal was relaxed beforehand in r²SCAN+rVV10 in VASP. The learned potential PET-MAD ranked its faces and endings, and with D3 chose the arrangement, and but for a ferromagnet set the film's thinning and inner displacements and each slab's far face, which DFT holds as they are. r²SCAN+rVV10 in our DFT code (PAW, 480 eV, dipole correction) relaxed up to 6 Å on each side of the interface, and the same atoms of each slab alone, for up to three pairs of endings. The values are those of the pair with the highest work of separation less what its two cuts cost in the potential. Band edges are those of the unstrained bulk crystals in HSE06, plus any spin–orbit shift from r²SCAN in VASP, lined up by the atoms' potentials in each slab's middle, and followed to the interface along any field there.", "check_against_measurements": {"summary": "The valence offsets were compared with published measurements on 103 pairs, whatever face was measured, and the conduction offsets on 40, many of them derived from measured gaps. They were 0.91 and 0.93 eV off (root mean square). Half of the valence offsets were within 0.38 eV, but 19 missed by over 1 eV, and the worst by 3.9 eV. Sorted afterwards, those with a face that is said to be made neutral by a partly filled plane, or with a warning of a field, did no better than predicting no change, and those with a gap of over 6 eV were about 1.2 eV off. The work and the dipole are unchecked. About a fifth of the library was added after this comparison: most of its magnets, ordered alloys and semimetals, every crystal of over 24 atoms, and those with Pr, Nd or a noble gas.", "properties": {"valence offset": {"bar": "missed, with a mean error in a change of 0.92 eV, against a bar of 0.35 and 1.76 for predicting no change", "least_change_taken_as_resolved": "0.95 eV"}, "conduction offset": {"bar": "missed, with a mean error in a change of 0.70 eV, against a bar of 0.35 and 1.42 for predicting no change", "least_change_taken_as_resolved": "0.95 eV"}}}, "warnings": ["Nothing tests whether the two crystals would react, or whether this interface could be grown. Other faces, endings or oxygen contents can give very different values."], "caution": "Some of these results are doubtful; see the notes after them.", "substrate": {"formula": "Cu2ZnGeS4", "space_group": "I-42m", "lattice_lengths_A": [5.262, 5.262, 10.58], "face": "(001)", "cells_in_the_ending": 1, "outer_planes_before_relaxing": "Cu, S₂ at 1.3 Å, ZnGe at 2.6 Å", "hse06_gap_eV": 1.66, "spin_orbit_coupling_included": true, "bare_ionisation_energy_eV": 5.41, "bare_electron_affinity_eV": 3.75}, "film": {"formula": "NaI", "space_group": "Fm-3m", "lattice_lengths_A": [6.381, 6.381, 6.381], "face": "(100)", "cells_in_the_ending": 1, "outer_planes_before_relaxing": "NaI, NaI at 3.2 Å", "hse06_gap_eV": 4.47, "spin_orbit_coupling_included": true, "bare_ionisation_energy_eV": 6.09, "bare_electron_affinity_eV": 1.62}, "fit": "5 cells of NaI(100) on 4 of Cu₂ZnGeS₄(001), with [031] along [100], in 110.8 Å² and 220 atoms; the film is strained by +4.3% and +4.3% in the plane and −1.7% along its normal", "values": {"valence_offset_eV": -1.28, "conduction_offset_eV": 1.53, "work_of_separation_J_per_m2": 0.29, "shortest_distance_across_A": 2.66, "interface_dipole_eV": -0.6, "alignment": "straddling (type I), with the lower conduction edge in Cu₂ZnGeS₄ and the higher valence edge in Cu₂ZnGeS₄"}, "standard_errors": {}, "definitions": {"valence_offset_eV": "The film's valence edge less the substrate's.", "conduction_offset_eV": "The film's conduction edge less the substrate's.", "work_of_separation_J_per_m2": "The energy to part the interface into two relaxed slabs, with the film still strained.", "shortest_distance_across_A": "The shortest distance between an atom of the substrate and one of the film.", "interface_dipole_eV": "How far joining raises the film's levels against the substrate's, from where a common vacuum level puts them."}, "search": ["the learned potential PET-MAD, with D3's dispersion, relaxed 32 placings, and has a work of separation of 0.34 J/m² for this one", "Cu₂ZnGeS₄ ends, before relaxing and in one cell of its face, in Cu, S₂ at 1.3 Å, ZnGe at 2.6 Å", "NaI ends, before relaxing and in one cell of its face, in NaI, NaI at 3.2 Å"], "other_endings": [], "bonding": "shortest distance across 2.66 Å (I–Cu, the film's atom first); contacts within 1.17 times their covalent radii and 0.7 Å of both atoms' shortest: I–Cu 3.6 per nm² at 2.66–2.77 Å, Na–S 1.8 per nm² at 2.99–3.00 Å, Na–Cu 3.6 per nm² at 3.14–3.21 Å", "structure": {"cell_A": [[10.525, 0.0, 0.0], [0.0, 10.525, 0.0], [0.0, 0.0, 57.6]], "symbols": "Cu S S Zn Ge S S Cu Cu S S Zn Ge S S Cu Cu S S Zn Ge S S Cu Cu S S Zn Ge S S Cu Cu S S Zn Ge S S Cu Cu S S Zn Ge S S Cu Cu S S Zn Ge S S Cu Cu S S Zn Ge S S Cu Cu S S Zn Ge S S Cu Cu S S Zn Ge S S Cu Cu S S Zn Ge S S Cu Cu S S Zn Ge S S Cu Cu S S Zn Ge S S Cu Cu S S Zn Ge S S Cu Cu S S Zn Ge S S Cu Cu S S Zn Ge S S Cu Cu S S Zn Ge S S Cu Cu S S Zn Ge S S Cu Cu S S Zn Ge S S Cu Cu S S Zn Ge S S Cu Na I Na I Na I Na I Na I Na I Na I Na I Na I Na I Na I Na I Na I Na I Na I Na I Na I Na I Na I Na I Na I Na I Na I Na I Na I Na I Na I Na I Na I Na I", "substrate_atoms": 160, "positions_from_the_learned_potential_A": [[2.62, 0.0, 7.29], [1.22, 1.54, 7.55], [4.03, 3.74, 7.55], [10.52, 0.0, 8.88], [2.63, 2.63, 8.92], [1.36, 3.93, 10.28], [3.9, 1.35, 10.28], [0.0, 2.63, 11.55], [2.63, 0.0, 11.58], [3.99, 3.99, 12.87], [1.28, 1.28, 12.87], [2.63, 2.63, 14.22], [0.0, 0.0, 14.22], [3.99, 1.28, 15.56], [1.28, 3.99, 15.56], [2.63, 0.0, 16.86], [0.0, 2.63, 16.86], [1.36, 1.36, 18.16], [3.91, 3.91, 18.16], [0.0, 0.0, 19.51], [2.63, 2.63, 19.51], [1.36, 3.91, 20.85], [3.91, 1.36, 20.85], [0.0, 2.63, 22.15], [2.63, 0.0, 22.15], [3.99, 3.99, 23.45], [1.28, 1.28, 23.45], [2.63, 2.63, 24.8], [0.0, 0.0, 24.8], [3.99, 1.28, 26.14], [1.28, 3.99, 26.14], [2.7, 10.45, 27.44], [0.01, 2.62, 27.46], [1.39, 1.3, 28.68], [3.93, 3.9, 28.76], [10.51, 0.04, 30.07], [2.65, 2.57, 30.04], [1.24, 3.68, 31.33], [3.97, 1.46, 31.49], [2.45, 5.26, 32.18], [2.62, 5.27, 7.29], [1.22, 6.8, 7.55], [4.03, 9.0, 7.55], [10.52, 5.27, 8.88], [2.63, 7.9, 8.92], [1.36, 9.19, 10.28], [3.9, 6.61, 10.28], [0.0, 7.89, 11.55], [2.63, 5.27, 11.58], [3.99, 9.25, 12.87], [1.28, 6.54, 12.87], [2.63, 7.89, 14.22], [0.0, 5.26, 14.22], [3.99, 6.54, 15.56], [1.28, 9.25, 15.56], [2.63, 5.26, 16.86], [0.0, 7.89, 16.86], [1.36, 6.62, 18.16], [3.91, 9.17, 18.16], [0.0, 5.26, 19.51], [2.63, 7.89, 19.51], [1.36, 9.17, 20.85], [3.91, 6.62, 20.85], [0.0, 7.89, 22.15], [2.63, 5.26, 22.15], [3.99, 9.25, 23.45], [1.28, 6.54, 23.45], [2.63, 7.89, 24.8], [0.0, 5.26, 24.8], [3.99, 6.54, 26.14], [1.28, 9.25, 26.14], [2.66, 5.23, 27.44], [10.52, 7.9, 27.47], [1.39, 6.6, 28.72], [3.93, 9.15, 28.82], [0.03, 5.21, 30.03], [2.61, 7.86, 30.12], [1.22, 9.07, 31.4], [3.94, 6.69, 31.54], [2.84, 10.3, 32.21], [7.88, 0.0, 7.29], [6.48, 1.54, 7.55], [9.29, 3.74, 7.55], [5.26, 0.0, 8.88], [7.89, 2.63, 8.92], [6.62, 3.93, 10.28], [9.16, 1.35, 10.28], [5.27, 2.63, 11.55], [7.89, 0.0, 11.58], [9.25, 3.99, 12.87], [6.54, 1.28, 12.87], [7.89, 2.63, 14.22], [5.26, 0.0, 14.22], [9.25, 1.28, 15.56], [6.54, 3.99, 15.56], [7.89, 0.0, 16.86], [5.26, 2.63, 16.86], [6.62, 1.36, 18.16], [9.17, 3.91, 18.16], [5.26, 0.0, 19.51], [7.89, 2.63, 19.51], [6.62, 3.91, 20.85], [9.17, 1.36, 20.85], [5.26, 2.63, 22.15], [7.89, 0.0, 22.15], [9.25, 3.99, 23.45], [6.54, 1.28, 23.45], [7.89, 2.63, 24.8], [5.26, 0.0, 24.8], [9.25, 1.28, 26.14], [6.54, 3.99, 26.14], [7.88, 0.02, 27.44], [5.27, 2.62, 27.45], [6.6, 1.33, 28.77], [9.14, 3.94, 28.67], [5.29, 10.51, 30.21], [7.88, 2.68, 30.03], [6.55, 3.79, 31.48], [9.29, 1.59, 31.35], [7.73, 5.44, 32.2], [7.88, 5.27, 7.29], [6.48, 6.8, 7.55], [9.29, 9.0, 7.55], [5.26, 5.27, 8.88], [7.89, 7.9, 8.92], [6.62, 9.19, 10.28], [9.16, 6.61, 10.28], [5.27, 7.89, 11.55], [7.89, 5.27, 11.58], [9.25, 9.25, 12.87], [6.54, 6.54, 12.87], [7.89, 7.89, 14.22], [5.26, 5.26, 14.22], [9.25, 6.54, 15.56], [6.54, 9.25, 15.56], [7.89, 5.26, 16.86], [5.26, 7.89, 16.86], [6.62, 6.62, 18.16], [9.17, 9.17, 18.16], [5.26, 5.26, 19.51], [7.89, 7.89, 19.51], [6.62, 9.17, 20.85], [9.17, 6.62, 20.85], [5.26, 7.89, 22.15], [7.89, 5.26, 22.15], [9.25, 9.25, 23.45], [6.54, 6.54, 23.45], [7.89, 7.89, 24.8], [5.26, 5.26, 24.8], [9.25, 6.54, 26.14], [6.54, 9.25, 26.14], [7.84, 5.32, 27.43], [5.26, 7.89, 27.47], [6.6, 6.63, 28.8], [9.15, 9.19, 28.73], [5.24, 5.26, 30.18], [7.92, 7.91, 30.12], [6.61, 9.08, 31.55], [9.33, 6.69, 31.38], [8.11, 10.5, 32.18], [1.15, 4.66, 50.16], [2.2, 1.51, 50.31], [2.21, 1.49, 47.16], [1.14, 4.66, 47.1], [1.14, 4.66, 43.99], [2.19, 1.5, 43.99], [2.19, 1.5, 40.85], [1.14, 4.66, 40.85], [1.13, 4.74, 37.79], [2.11, 1.56, 37.65], [2.39, 1.86, 34.53], [1.33, 5.02, 34.64], [3.25, 8.87, 50.16], [4.3, 5.72, 50.31], [4.32, 5.7, 47.16], [3.25, 8.87, 47.1], [3.24, 8.87, 43.99], [4.3, 5.71, 43.99], [4.3, 5.71, 40.85], [3.24, 8.87, 40.85], [3.16, 8.92, 37.76], [4.31, 5.79, 37.73], [4.4, 5.78, 34.65], [3.27, 9.16, 34.58], [7.46, 6.76, 50.16], [8.51, 3.61, 50.31], [8.52, 3.6, 47.16], [7.46, 6.77, 47.1], [7.45, 6.76, 43.99], [8.51, 3.61, 43.99], [8.51, 3.61, 40.85], [7.45, 6.76, 40.85], [7.5, 6.7, 37.77], [8.59, 3.56, 37.64], [8.34, 3.27, 34.5], [7.39, 6.52, 34.6], [9.57, 0.45, 50.16], [0.1, 7.82, 50.31], [0.11, 7.81, 47.16], [9.56, 0.45, 47.1], [9.56, 0.45, 43.99], [0.09, 7.82, 43.99], [0.09, 7.82, 40.85], [9.56, 0.45, 40.85], [9.51, 0.36, 37.77], [0.08, 7.83, 37.65], [0.05, 7.83, 33.92], [9.36, 0.11, 34.6], [5.36, 2.55, 50.16], [6.41, 9.93, 50.31], [6.42, 9.91, 47.16], [5.35, 2.56, 47.1], [5.35, 2.55, 43.99], [6.4, 9.92, 43.99], [6.4, 9.92, 40.85], [5.35, 2.55, 40.85], [5.32, 2.55, 37.8], [6.38, 9.84, 37.73], [6.29, 9.82, 34.65], [5.37, 2.54, 34.79]], "relaxed_positions_A": [[2.62, 0.0, 7.29], [1.22, 1.54, 7.55], [4.03, 3.74, 7.55], [10.52, 0.0, 8.88], [2.63, 2.63, 8.92], [1.36, 3.93, 10.28], [3.9, 1.35, 10.28], [0.0, 2.63, 11.55], [2.63, 0.0, 11.58], [3.99, 3.99, 12.87], [1.28, 1.28, 12.87], [2.63, 2.63, 14.22], [0.0, 0.0, 14.22], [3.99, 1.28, 15.56], [1.28, 3.99, 15.56], [2.63, 0.0, 16.86], [0.0, 2.63, 16.86], [1.36, 1.36, 18.16], [3.91, 3.91, 18.16], [0.0, 0.0, 19.51], [2.63, 2.63, 19.51], [1.36, 3.91, 20.85], [3.91, 1.36, 20.85], [0.0, 2.63, 22.15], [2.63, 0.0, 22.15], [3.99, 3.99, 23.45], [1.28, 1.28, 23.45], [2.63, 2.63, 24.8], [0.0, 0.0, 24.8], [3.99, 1.28, 26.14], [1.28, 3.99, 26.14], [2.69, 10.47, 27.43], [0.01, 2.62, 27.45], [1.38, 1.31, 28.68], [3.93, 3.91, 28.75], [10.51, 0.04, 30.07], [2.65, 2.57, 30.03], [1.24, 3.69, 31.34], [3.97, 1.47, 31.5], [2.46, 5.27, 32.16], [2.62, 5.27, 7.29], [1.22, 6.8, 7.55], [4.03, 9.0, 7.55], [10.52, 5.27, 8.88], [2.63, 7.9, 8.92], [1.36, 9.19, 10.28], [3.9, 6.61, 10.28], [0.0, 7.89, 11.55], [2.63, 5.27, 11.58], [3.99, 9.25, 12.87], [1.28, 6.54, 12.87], [2.63, 7.89, 14.22], [0.0, 5.26, 14.22], [3.99, 6.54, 15.56], [1.28, 9.25, 15.56], [2.63, 5.26, 16.86], [0.0, 7.89, 16.86], [1.36, 6.62, 18.16], [3.91, 9.17, 18.16], [0.0, 5.26, 19.51], [2.63, 7.89, 19.51], [1.36, 9.17, 20.85], [3.91, 6.62, 20.85], [0.0, 7.89, 22.15], [2.63, 5.26, 22.15], [3.99, 9.25, 23.45], [1.28, 6.54, 23.45], [2.63, 7.89, 24.8], [0.0, 5.26, 24.8], [3.99, 6.54, 26.14], [1.28, 9.25, 26.14], [2.66, 5.24, 27.43], [10.52, 7.89, 27.46], [1.38, 6.6, 28.72], [3.93, 9.16, 28.81], [0.02, 5.21, 30.03], [2.62, 7.87, 30.11], [1.22, 9.07, 31.4], [3.95, 6.7, 31.54], [2.85, 10.3, 32.2], [7.88, 0.0, 7.29], [6.48, 1.54, 7.55], [9.29, 3.74, 7.55], [5.26, 0.0, 8.88], [7.89, 2.63, 8.92], [6.62, 3.93, 10.28], [9.16, 1.35, 10.28], [5.27, 2.63, 11.55], [7.89, 0.0, 11.58], [9.25, 3.99, 12.87], [6.54, 1.28, 12.87], [7.89, 2.63, 14.22], [5.26, 0.0, 14.22], [9.25, 1.28, 15.56], [6.54, 3.99, 15.56], [7.89, 0.0, 16.86], [5.26, 2.63, 16.86], [6.62, 1.36, 18.16], [9.17, 3.91, 18.16], [5.26, 0.0, 19.51], [7.89, 2.63, 19.51], [6.62, 3.91, 20.85], [9.17, 1.36, 20.85], [5.26, 2.63, 22.15], [7.89, 0.0, 22.15], [9.25, 3.99, 23.45], [6.54, 1.28, 23.45], [7.89, 2.63, 24.8], [5.26, 0.0, 24.8], [9.25, 1.28, 26.14], [6.54, 3.99, 26.14], [7.88, 0.02, 27.44], [5.27, 2.62, 27.44], [6.6, 1.33, 28.76], [9.14, 3.94, 28.67], [5.29, 10.52, 30.2], [7.88, 2.68, 30.03], [6.55, 3.79, 31.48], [9.28, 1.58, 31.37], [7.72, 5.45, 32.2], [7.88, 5.27, 7.29], [6.48, 6.8, 7.55], [9.29, 9.0, 7.55], [5.26, 5.27, 8.88], [7.89, 7.9, 8.92], [6.62, 9.19, 10.28], [9.16, 6.61, 10.28], [5.27, 7.89, 11.55], [7.89, 5.27, 11.58], [9.25, 9.25, 12.87], [6.54, 6.54, 12.87], [7.89, 7.89, 14.22], [5.26, 5.26, 14.22], [9.25, 6.54, 15.56], [6.54, 9.25, 15.56], [7.89, 5.26, 16.86], [5.26, 7.89, 16.86], [6.62, 6.62, 18.16], [9.17, 9.17, 18.16], [5.26, 5.26, 19.51], [7.89, 7.89, 19.51], [6.62, 9.17, 20.85], [9.17, 6.62, 20.85], [5.26, 7.89, 22.15], [7.89, 5.26, 22.15], [9.25, 9.25, 23.45], [6.54, 6.54, 23.45], [7.89, 7.89, 24.8], [5.26, 5.26, 24.8], [9.25, 6.54, 26.14], [6.54, 9.25, 26.14], [7.84, 5.31, 27.43], [5.26, 7.89, 27.46], [6.6, 6.63, 28.8], [9.15, 9.19, 28.73], [5.25, 5.26, 30.17], [7.92, 7.91, 30.11], [6.59, 9.07, 31.55], [9.32, 6.7, 31.39], [8.1, 10.49, 32.17], [1.14, 4.66, 50.21], [2.19, 1.51, 50.37], [2.2, 1.5, 47.21], [1.13, 4.66, 47.15], [1.13, 4.66, 44.04], [2.18, 1.51, 44.04], [2.18, 1.51, 40.91], [1.13, 4.66, 40.91], [1.14, 4.75, 37.79], [2.11, 1.57, 37.7], [2.37, 1.86, 34.5], [1.29, 5.01, 34.65], [3.25, 8.87, 50.21], [4.3, 5.72, 50.37], [4.31, 5.71, 47.21], [3.24, 8.87, 47.15], [3.24, 8.87, 44.04], [4.29, 5.72, 44.04], [4.29, 5.72, 40.91], [3.24, 8.87, 40.91], [3.16, 8.93, 37.76], [4.3, 5.78, 37.77], [4.39, 5.78, 34.63], [3.26, 9.15, 34.58], [7.46, 6.77, 50.21], [8.51, 3.62, 50.37], [8.52, 3.6, 47.21], [7.45, 6.77, 47.15], [7.45, 6.77, 44.04], [8.5, 3.61, 44.04], [8.5, 3.61, 40.91], [7.45, 6.77, 40.91], [7.51, 6.7, 37.77], [8.58, 3.55, 37.69], [8.37, 3.27, 34.45], [7.39, 6.54, 34.61], [9.56, 0.45, 50.21], [0.09, 7.83, 50.37], [0.1, 7.81, 47.21], [9.55, 0.46, 47.15], [9.55, 0.45, 44.04], [0.08, 7.82, 44.04], [0.08, 7.82, 40.91], [9.55, 0.45, 40.91], [9.52, 0.37, 37.78], [0.07, 7.82, 37.72], [0.06, 7.83, 33.87], [9.39, 0.12, 34.62], [5.35, 2.56, 50.21], [6.4, 9.93, 50.37], [6.41, 9.92, 47.21], [5.34, 2.56, 47.15], [5.34, 2.56, 44.04], [6.39, 9.92, 44.04], [6.39, 9.92, 40.91], [5.34, 2.56, 40.91], [5.34, 2.55, 37.81], [6.37, 9.85, 37.78], [6.29, 9.82, 34.64], [5.37, 2.55, 34.8]], "largest_force_eV_per_A": 0.041}, "notes_on_the_results": {"known_limit": "An outer plane is only partly filled on Cu₂ZnGeS₄(001) (which keeps Cu of a plane of Cu₂). Such a face's bare levels may be far from a real surface's, and so may the line-up where the crystals hardly bond. The comparison with measurements didn't count these among its partly filled polar planes. Our DFT code often warns that a k-mesh, which is shifted off Γ, lacks the crystal's symmetry. For 107 bulk crystals with that warning, the HSE06 gaps were within 0.1 eV of VASP's. Its effect on the slabs is untested. "}, "run_times": ["structure search with the learned potential PET-MAD and D3 (220 atoms): 283 s on 16 vCPUs (AMD EPYC).", "r²SCAN+rVV10 potentials and edges of a bulk crystal in our DFT code, 2 runs (2 to 8 atoms): 7 s each on 16 vCPUs (AMD EPYC, Intel Xeon).", "HSE06 band edges of a bulk crystal in our DFT code, 2 runs (2 to 8 atoms): 5 to 18 s each on 16 vCPUs (AMD EPYC).", "r²SCAN+rVV10 relaxation of a slab in our DFT code, 3 runs (60 to 220 atoms): 19 to 437 s each on 16 vCPUs (AMD EPYC).", "r²SCAN+rVV10 single point of a slab in our DFT code, 3 runs (60 to 220 atoms): 22 to 214 s each on 16 vCPUs (AMD EPYC)."]}